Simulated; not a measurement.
{"series": "Mg at the Σ19 (331)[1-10] symmetric tilt boundary of fcc metals", "what_changes": "the host", "about": "These values are gathered from the members' own records, and the series may have further members that aren't given here. A pair of members is compared in the methods that have both. The methods disagree on it if two put it in opposite orders, each by more than any stated margin, and it's otherwise too close to tell if one is within that margin. Signs are counted likewise. A percentage is null where the mean size is within the margin. Agreement between methods doesn't show that they're right.", "quantities": [{"quantity": "segregation energy, in eV: the guest's lowest form at the boundary less its lowest in the bulk, so negative where it's bound", "methods_and_checks": ["r²SCAN relaxations, from a learned potential's search, with the other methods as single points on those structures, scaled to their own lattices. They're at 0 K, with one guest in a small periodic cell. In our tests on 14 cases in metals, twice the area moved the lowest segregation energy by 0.04 eV on average (6% of the mean size, and at most 0.20 eV), and the change in the work of separation by 0.05 eV on average (5% of the mean size, and at most 0.39 eV). Harder searches on other potentials found a form over 0.05 eV lower, in the bulk or at the boundary, in none of 40 random cases, and on the faces in 1 of 40. This sort missed its lab check, of segregation energies in metals. Differences between guests' enthalpies in one metal were off by 0.43 eV, or 139% of their measured size. The median of three of our higher-energy boundaries stood for a polycrystal. Ours is the lowest site's energy at 0 K, while a measurement is made hot, and averages over many sites."], "members": [{"member": "Al", "r²SCAN": -0.26, "PBEsol": -0.22, "RPBE": -0.23}, {"member": "Cu", "r²SCAN": -0.35, "PBEsol": -0.37, "RPBE": -0.3}], "agreement": {"margin": 0.05, "all methods": {"on_each_member's_sign": {"agree": 2, "disagree": 0}, "on_each_pair's_order": {"agree": 1, "disagree": 0}}, "PBEsol against r²SCAN": {"on_each_member's_sign": {"agree": 2, "disagree": 0}, "on_each_pair's_order": {"agree": 1, "disagree": 0}, "mean_difference": 0.01, "mean_absolute_difference_as_percent_of_the_mean_size": 9.8, "mean_absolute_difference_in_changes_between_members_as_percent_of_their_mean_size": 66.7}, "RPBE against r²SCAN": {"on_each_member's_sign": {"agree": 2, "disagree": 0}, "on_each_pair's_order": {"agree": 1, "disagree": 0}, "mean_difference": 0.04, "mean_absolute_difference_as_percent_of_the_mean_size": 13.1, "mean_absolute_difference_in_changes_between_members_as_percent_of_their_mean_size": 22.2}}}, {"quantity": "change in the ideal work of separation, in eV for each guest, when the boundary is parted into two free faces, with the guest in its lowest form on or just under either face", "methods_and_checks": ["r²SCAN relaxations, from a learned potential's search, with the other methods as single points on those structures, scaled to their own lattices. They're at 0 K, with one guest in a small periodic cell. In our tests on 14 cases in metals, twice the area moved the lowest segregation energy by 0.04 eV on average (6% of the mean size, and at most 0.20 eV), and the change in the work of separation by 0.05 eV on average (5% of the mean size, and at most 0.39 eV). Harder searches on other potentials found a form over 0.05 eV lower, in the bulk or at the boundary, in none of 40 random cases, and on the faces in 1 of 40. This sort passed its lab check, of the sign of a guest's effect on cohesion in metals. Most of those measurements are loose, and the size of the change is unchecked."], "members": [{"member": "Al", "r²SCAN": -0.26, "PBEsol": -0.27, "RPBE": -0.2}, {"member": "Cu", "r²SCAN": -0.42, "PBEsol": -0.46, "RPBE": -0.14}], "agreement": {"margin": 0.05, "all methods": {"on_each_member's_sign": {"agree": 2, "disagree": 0}, "on_each_pair's_order": {"agree": 0, "disagree": 1}}, "PBEsol against r²SCAN": {"on_each_member's_sign": {"agree": 2, "disagree": 0}, "on_each_pair's_order": {"agree": 1, "disagree": 0}, "mean_difference": -0.025, "mean_absolute_difference_as_percent_of_the_mean_size": 7.4, "mean_absolute_difference_in_changes_between_members_as_percent_of_their_mean_size": 18.8}, "RPBE against r²SCAN": {"on_each_member's_sign": {"agree": 2, "disagree": 0}, "on_each_pair's_order": {"agree": 0, "disagree": 1}, "mean_difference": 0.17, "mean_absolute_difference_as_percent_of_the_mean_size": 50.0, "mean_absolute_difference_in_changes_between_members_as_percent_of_their_mean_size": 137.5}}}]}